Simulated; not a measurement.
{"material": "C2/m HgCdO₂(100) on P4₂/mnm SnO₂(110)", "family": "junctions of semiconductors and insulators", "design": {"substrate": "SnO2", "film": "HgCdO2", "fit": 1}, "method": "One abrupt interface between two stoichiometric slabs in vacuum, at 0 K, with the film strained to the substrate. Indices are on the axes of each space group's standard setting. Each crystal was relaxed beforehand in r²SCAN+rVV10 in VASP. The learned potential PET-MAD ranked its faces and endings, and with D3 chose the arrangement, and but for magnetic metals and some other magnets set the film's thinning and inner displacements and each slab's far face, which DFT holds as they are. r²SCAN+rVV10 in our DFT code (PAW, 480 eV, dipole correction) relaxed up to 6 Å on each side of the interface, and the same atoms of each slab alone, for up to three pairs of endings. The values are those of the pair with the highest work of separation less the cost of its two cuts, which is the potential's less what the bare slabs gain in DFT. Band edges are those of the unstrained bulk crystals in HSE06, plus any spin–orbit shift from r²SCAN in VASP, lined up by the atoms' potentials in each slab's middle, and followed to the interface along any field there.", "check_against_measurements": {"summary": "The valence offsets were compared with published measurements on 103 pairs, whatever face was measured, and the conduction offsets on 40, many of them derived from measured gaps. They were 0.91 and 0.93 eV off (root mean square). Half of the valence offsets were within 0.38 eV, but 19 missed by over 1 eV, and the worst by 3.9 eV. Sorted afterwards, those with a face that is said to be made neutral by a partly filled plane, or with a warning of a field, did no better than predicting no change, and those with a gap of over 6 eV were about 1.2 eV off. The work and the dipole are unchecked. About a fifth of the library was added after this comparison: most of its magnets, ordered alloys and semimetals, every crystal of over 24 atoms, and those with Pr, Nd or a noble gas.", "properties": {"valence offset": {"bar": "missed, with a mean error in a change of 0.92 eV, against a bar of 0.35 and 1.76 for predicting no change", "least_change_taken_as_resolved": "0.95 eV"}, "conduction offset": {"bar": "missed, with a mean error in a change of 0.70 eV, against a bar of 0.35 and 1.42 for predicting no change", "least_change_taken_as_resolved": "0.95 eV"}}}, "known_limit": "Our DFT code often warns that a k-mesh, which is shifted off Γ, lacks the crystal's symmetry. For 107 bulk crystals with that warning, the HSE06 gaps were within 0.1 eV of VASP's. Its effect on the slabs is untested.", "warnings": ["Nothing tests how far the two crystals would react in time, or whether this interface could be grown. Other faces, endings or oxygen contents can give very different values."], "caution": "Some of these results are doubtful; see the notes after them.", "substrate": {"formula": "SnO2", "space_group": "P4_2/mnm", "lattice_lengths_A": [4.752, 4.752, 3.205], "face": "(110)", "cells_in_the_ending": 1, "outer_planes_before_relaxing": "O, Sn₂O₂ at 1.3 Å, O at 2.6 Å", "on_the_relaxed_bare_face": "each element's outermost atom lies at a depth of 0.0 Å for O and 1.2 Å for Sn", "hse06_gap_eV": 2.85, "r2scan_rvv10_gap_without_spin_orbit_coupling_eV": 1.75, "spin_orbit_coupling_included": true, "bare_ionisation_energy_eV": 9.12, "bare_electron_affinity_eV": 6.27}, "film": {"formula": "HgCdO2", "space_group": "C2/m", "lattice_lengths_A": [6.019, 3.463, 6.466], "face": "(100)", "cells_in_the_ending": 1, "outer_planes_before_relaxing": "O, HgCd at 0.7 Å, O at 1.4 Å, O at 2.9 Å", "on_the_relaxed_bare_face": "each element's outermost atom lies at a depth of 0.0 Å for O, 0.7 Å for Hg and 0.7 Å for Cd", "note": "The lattice lengths are the unstrained crystal's, and the bare levels the strained film's.", "hse06_gap_eV": 1.85, "r2scan_rvv10_gap_without_spin_orbit_coupling_eV": 0.79, "spin_orbit_coupling_included": true, "bare_ionisation_energy_eV": 6.66, "bare_electron_affinity_eV": 4.8}, "fit": "2 cells of HgCdO₂(100) on 2 of SnO₂(110), with [001] along [001], in 43.1 Å² and 136 atoms; the film is strained by −0.9% and −3.0% in the plane and +2.5% along its normal", "values": {"valence_offset_eV": 1.92, "conduction_offset_eV": 0.91, "work_of_separation_J_per_m2": 0.96, "shortest_distance_across_A": 2.1, "interface_dipole_eV": -0.55, "alignment": "staggered (type II), with the lower conduction edge in SnO₂ and the higher valence edge in HgCdO₂"}, "standard_errors": {}, "definitions": {"valence_offset_eV": "The film's valence edge less the substrate's.", "conduction_offset_eV": "The film's conduction edge less the substrate's.", "work_of_separation_J_per_m2": "The energy to part the interface into two relaxed slabs, with the film still strained.", "shortest_distance_across_A": "The shortest distance between an atom of the substrate and one of the film.", "interface_dipole_eV": "How far joining raises the film's levels against the substrate's, from where a common vacuum level puts them."}, "search": ["the learned potential PET-MAD, with D3's dispersion, relaxed 32 placings, and has a work of separation of 0.85 J/m² for this one", "SnO₂ ends, before relaxing and in one cell of its face, in O, Sn₂O₂ at 1.3 Å, O at 2.6 Å", "HgCdO₂ ends, before relaxing and in one cell of its face, in O, HgCd at 0.7 Å, O at 1.4 Å, O at 2.9 Å"], "other_endings": [], "bonding": "shortest distance across 2.10 Å (O–Sn, the film's atom first); contacts within 1.17 times their covalent radii and 0.7 Å of both atoms' shortest: O–Sn 2.3 per nm² at 2.10 Å, Cd–O 2.3 per nm² at 2.35 Å", "structure": {"cell_A": [[6.41, 0.0, 0.0], [0.0, 6.72, 0.0], [0.0, 0.0, 56.0]], "symbols": "O Sn Sn O O O O Sn Sn O O O O Sn Sn O O O O Sn Sn O O O O Sn Sn O O O O Sn Sn O O O O Sn Sn O O O O Sn Sn O O O O Sn Sn O O O O Sn Sn O O O O Sn Sn O O O O Sn Sn O O O O Hg Cd O O Hg Cd O O Hg Cd O O Hg Cd O O Hg Cd O O Hg Cd O O Hg Cd O O Hg Cd O O Hg Cd O O Hg Cd O O Hg Cd O O Hg Cd O O Hg Cd O O Hg Cd O O Hg Cd O O Hg Cd O", "substrate_atoms": 72, "positions_from_the_learned_potential_A": [[6.41, 0.0, 6.56], [6.41, 3.36, 7.99], [1.6, 6.72, 7.72], [1.6, 2.11, 7.73], [1.6, 4.6, 7.73], [0.0, 6.72, 9.17], [6.41, 3.36, 9.98], [6.41, 6.72, 11.22], [1.6, 3.36, 11.3], [1.6, 5.4, 11.26], [1.6, 1.31, 11.26], [0.0, 3.36, 12.56], [0.0, 0.0, 13.31], [0.0, 3.36, 14.62], [1.6, 0.0, 14.62], [1.6, 2.05, 14.62], [1.6, 4.67, 14.62], [0.0, 0.0, 15.92], [0.0, 3.36, 16.67], [0.0, 0.0, 17.98], [1.6, 3.36, 17.98], [1.6, 5.41, 17.98], [1.6, 1.31, 17.98], [0.0, 3.36, 19.28], [0.0, 0.0, 20.03], [0.0, 3.36, 21.34], [1.58, 6.71, 21.3], [1.61, 2.04, 21.37], [1.6, 4.66, 21.31], [0.0, 6.68, 22.69], [0.01, 3.43, 23.4], [6.39, 0.06, 24.8], [1.65, 3.36, 24.73], [1.61, 5.46, 25.0], [1.65, 1.27, 24.73], [0.07, 3.22, 25.96], [3.2, 0.0, 6.56], [3.2, 3.36, 7.99], [4.81, 6.72, 7.72], [4.81, 2.11, 7.73], [4.81, 4.6, 7.73], [3.21, 6.72, 9.17], [3.2, 3.36, 9.98], [3.2, 6.72, 11.22], [4.81, 3.36, 11.3], [4.81, 5.4, 11.26], [4.81, 1.31, 11.26], [3.2, 3.36, 12.56], [3.2, 0.0, 13.31], [3.2, 3.36, 14.62], [4.81, 0.0, 14.62], [4.81, 2.05, 14.62], [4.81, 4.67, 14.62], [3.2, 0.0, 15.92], [3.2, 3.36, 16.67], [3.2, 0.0, 17.98], [4.81, 3.36, 17.98], [4.81, 5.41, 17.98], [4.81, 1.31, 17.98], [3.2, 3.36, 19.28], [3.2, 0.0, 20.03], [3.21, 3.37, 21.33], [4.82, 6.71, 21.31], [4.81, 2.04, 21.37], [4.82, 4.66, 21.31], [3.2, 6.64, 22.57], [3.22, 3.47, 23.38], [3.18, 6.68, 24.53], [4.83, 3.36, 24.76], [4.78, 5.45, 24.91], [4.73, 1.27, 24.65], [3.24, 3.26, 25.99], [1.36, 2.09, 49.44], [3.22, 2.09, 48.81], [0.13, 0.41, 48.72], [5.09, 2.09, 48.17], [0.6, 0.4, 46.5], [2.43, 0.41, 45.79], [5.62, 2.09, 45.86], [4.27, 0.42, 45.09], [6.34, 2.0, 43.66], [1.73, 2.14, 42.88], [4.93, 0.46, 42.88], [3.53, 2.28, 42.09], [5.59, 0.32, 40.68], [0.98, 0.46, 39.89], [4.19, 2.14, 39.89], [2.79, 0.6, 39.1], [4.85, 2.0, 37.69], [0.24, 2.14, 36.9], [3.44, 0.46, 36.9], [2.04, 2.28, 36.11], [4.1, 0.32, 34.7], [5.9, 0.46, 33.91], [2.7, 2.14, 33.91], [1.3, 0.6, 33.12], [3.37, 2.23, 31.68], [5.21, 2.14, 30.95], [2.1, 0.52, 30.94], [0.62, 2.01, 30.23], [2.49, 0.58, 28.4], [4.3, 0.49, 27.63], [0.86, 2.24, 27.92], [6.2, 0.34, 26.89], [1.36, 5.45, 49.44], [3.22, 5.45, 48.81], [0.13, 3.77, 48.72], [5.09, 5.45, 48.17], [0.6, 3.76, 46.5], [2.43, 3.77, 45.79], [5.62, 5.45, 45.86], [4.27, 3.78, 45.09], [6.34, 5.36, 43.66], [1.73, 5.5, 42.88], [4.93, 3.82, 42.88], [3.53, 5.64, 42.09], [5.59, 3.68, 40.68], [0.98, 3.82, 39.89], [4.19, 5.5, 39.89], [2.79, 3.96, 39.1], [4.85, 5.36, 37.69], [0.24, 5.5, 36.9], [3.44, 3.82, 36.9], [2.04, 5.64, 36.11], [4.1, 3.68, 34.7], [5.9, 3.82, 33.91], [2.7, 5.5, 33.91], [1.3, 3.96, 33.12], [3.34, 5.49, 31.67], [5.21, 5.58, 31.04], [1.86, 3.83, 30.92], [0.65, 5.69, 30.41], [2.12, 3.88, 28.67], [4.04, 3.93, 28.35], [0.94, 5.61, 28.15], [5.95, 3.97, 28.52]], "relaxed_positions_A": [[6.41, 0.0, 6.56], [6.41, 3.36, 7.99], [1.6, 6.72, 7.72], [1.6, 2.11, 7.73], [1.6, 4.6, 7.73], [0.0, 6.72, 9.17], [6.41, 3.36, 9.98], [6.41, 6.72, 11.22], [1.6, 3.36, 11.3], [1.6, 5.4, 11.26], [1.6, 1.31, 11.26], [0.0, 3.36, 12.56], [0.0, 0.0, 13.31], [0.0, 3.36, 14.62], [1.6, 0.0, 14.62], [1.6, 2.05, 14.62], [1.6, 4.67, 14.62], [0.0, 0.0, 15.92], [0.0, 3.36, 16.67], [0.0, 0.0, 17.98], [1.6, 3.36, 17.98], [1.6, 5.41, 17.98], [1.6, 1.31, 17.98], [0.0, 3.36, 19.28], [0.0, 0.0, 20.03], [0.0, 3.36, 21.35], [1.58, 6.71, 21.31], [1.61, 2.04, 21.36], [1.6, 4.66, 21.3], [0.01, 6.68, 22.69], [0.02, 3.42, 23.39], [6.4, 0.06, 24.8], [1.66, 3.36, 24.74], [1.62, 5.46, 24.97], [1.66, 1.27, 24.71], [0.07, 3.21, 25.96], [3.2, 0.0, 6.56], [3.2, 3.36, 7.99], [4.81, 6.72, 7.72], [4.81, 2.11, 7.73], [4.81, 4.6, 7.73], [3.21, 6.72, 9.17], [3.2, 3.36, 9.98], [3.2, 6.72, 11.22], [4.81, 3.36, 11.3], [4.81, 5.4, 11.26], [4.81, 1.31, 11.26], [3.2, 3.36, 12.56], [3.2, 0.0, 13.31], [3.2, 3.36, 14.62], [4.81, 0.0, 14.62], [4.81, 2.05, 14.62], [4.81, 4.67, 14.62], [3.2, 0.0, 15.92], [3.2, 3.36, 16.67], [3.2, 0.0, 17.98], [4.81, 3.36, 17.98], [4.81, 5.41, 17.98], [4.81, 1.31, 17.98], [3.2, 3.36, 19.28], [3.2, 0.0, 20.03], [3.21, 3.37, 21.34], [4.83, 6.71, 21.32], [4.81, 2.04, 21.36], [4.82, 4.67, 21.3], [3.2, 6.64, 22.58], [3.23, 3.47, 23.38], [3.19, 6.68, 24.54], [4.84, 3.35, 24.77], [4.79, 5.45, 24.88], [4.74, 1.28, 24.62], [3.25, 3.26, 25.99], [1.33, 2.09, 49.46], [3.19, 2.1, 48.83], [0.1, 0.41, 48.74], [5.06, 2.09, 48.19], [0.57, 0.41, 46.52], [2.4, 0.42, 45.81], [5.59, 2.1, 45.88], [4.24, 0.42, 45.11], [6.3, 2.0, 43.68], [1.7, 2.14, 42.9], [4.9, 0.47, 42.9], [3.5, 2.29, 42.11], [5.56, 0.32, 40.7], [0.95, 0.46, 39.91], [4.16, 2.15, 39.91], [2.76, 0.61, 39.12], [4.81, 2.0, 37.71], [0.21, 2.14, 36.92], [3.41, 0.47, 36.92], [2.01, 2.29, 36.13], [4.07, 0.32, 34.72], [5.87, 0.46, 33.93], [2.67, 2.15, 33.93], [1.27, 0.61, 33.14], [3.36, 2.24, 31.69], [5.2, 2.14, 30.97], [2.08, 0.53, 30.98], [0.61, 2.01, 30.24], [2.48, 0.59, 28.38], [4.28, 0.49, 27.6], [0.83, 2.25, 27.96], [6.2, 0.34, 26.87], [1.33, 5.45, 49.46], [3.19, 5.46, 48.83], [0.1, 3.77, 48.74], [5.06, 5.45, 48.19], [0.57, 3.77, 46.52], [2.4, 3.78, 45.81], [5.59, 5.46, 45.88], [4.24, 3.78, 45.11], [6.3, 5.36, 43.68], [1.7, 5.5, 42.9], [4.9, 3.83, 42.9], [3.5, 5.65, 42.11], [5.56, 3.68, 40.7], [0.95, 3.82, 39.91], [4.16, 5.51, 39.91], [2.76, 3.97, 39.12], [4.81, 5.36, 37.71], [0.21, 5.5, 36.92], [3.41, 3.83, 36.92], [2.01, 5.65, 36.13], [4.07, 3.68, 34.72], [5.87, 3.82, 33.93], [2.67, 5.51, 33.93], [1.27, 3.97, 33.14], [3.33, 5.5, 31.69], [5.2, 5.58, 31.06], [1.85, 3.84, 30.95], [0.65, 5.69, 30.43], [2.09, 3.89, 28.67], [4.01, 3.94, 28.39], [0.91, 5.63, 28.19], [5.93, 3.98, 28.51]], "largest_force_eV_per_A": 0.055}, "notes_on_the_results": {"warnings": ["The joined cell has rearranged, moving an atom of O in HgCdO₂ by 1.4 Å, and another search could end elsewhere."]}, "run_times": ["structure search with the learned potential PET-MAD and D3 (136 atoms): 359 s on 16 vCPUs (AMD EPYC).", "r²SCAN+rVV10 potentials and edges of a bulk crystal in our DFT code, 2 runs (4 to 6 atoms): 4 to 6 s each on 16 vCPUs (AMD EPYC, Intel Xeon).", "HSE06 band edges of a bulk crystal in our DFT code, 2 runs (4 to 6 atoms): 5 to 6 s each on 16 vCPUs (AMD EPYC).", "r²SCAN+rVV10 relaxation of a slab in our DFT code, 3 runs (64 to 136 atoms): 100 to 808 s each on 16 vCPUs (AMD EPYC, Intel Xeon).", "r²SCAN+rVV10 single point of a slab in our DFT code, 3 runs (64 to 136 atoms): 28 to 307 s each on 16 vCPUs (AMD EPYC)."]}